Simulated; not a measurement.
{"formula": "Gd2Sc2Ge2O", "space_group": "I4/mmm", "property": "Bader charges", "method": {"name": "r²SCAN, with Bader's analysis of the density", "program": "our DFT code", "known_error": "In our tests on over 100 crystals, our DFT code's and VASP's mean charges of an element differed by 0.01 e in the median, and by about 0.3 e at most, in perchlorates, where our DFT code's match a calculation with all the electrons."}, "notes": ["A Bader charge is not an oxidation state: in a salt it's usually smaller, and in an alloy it also counts how the atoms share the space.", "Our own script averages the atoms' charges, and gives any maximum of the density on a bond between two like atoms of a non-metal or metalloid to those atoms.", "Electrons between the atoms, as in an electride, count as an atom's unless the density has a maximum there.", "The remaining notes are on the crystal's structure and ground state.", "r²SCAN can choose the wrong magnetic order in a metal."], "structure": {"cell": {"a": 4.235, "c": 15.725}, "sites": [["Gd", "4e", 0, 0, 0.1753], ["Sc", "4c", 0, 0.5, 0], ["Ge", "4e", 0, 0, 0.3727], ["O", "2a", 0, 0, 0]], "relaxed_in": "r²SCAN", "starting_structure": "a guess, made by putting other elements into another crystal's structure, and relaxing or resizing it with learned potentials"}, "values": {"mean_charges_e": {"Gd": 1.4, "Sc": 1.54, "Ge": -2.19, "O": -1.49}, "mean_basin_volumes_Å3": {"Gd": 20.5, "Sc": 10.9, "Ge": 33.0, "O": 12.1}}, "ground_state": {"method": "r²SCAN", "program": "our DFT code", "energy_above_hull_meV_per_atom": 0, "magnetic_order": "ferromagnetic"}, "run_times": {"this_property": ["Our DFT code, r²SCAN single point with Bader charges (7 atoms, 800 k-points, spin-polarised): 1.8 min on 4 vCPUs (Intel Xeon)."]}}